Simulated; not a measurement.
{"film": "amorphous In₂O₃ (in cells of 150 atoms)", "defect": "one H in an oxygen vacancy", "series": "Single H atoms in oxygen vacancies in amorphous In₂O₃ (in cells of 150 atoms), from site to site", "method": "Plane-wave PAW DFT in our DFT code, at the one k-point (¼, ¼, ¼) and at the film's own fixed lattice. r²SCAN found the structures, with the middle of a smooth cutoff at 330 eV in the searches and then at 540 eV. HSE06, DD-PBE0 and HISS are single points at those structures, at 510 eV. DD-PBE0 has 1/ε∞ = 0.238 of exact exchange, by the film's calculated ε∞, and HISS is a double range-separated hybrid. An even number of electrons was relaxed without spin, and then tested for a lower magnetic state in r²SCAN, but in the hybrids only at saddles with a narrow gap. \"HSE06, relaxed\" is no single point, but has each structure converged again in HSE06. At each charge DFT relaxed starting structures about the site, and for a full shell that stayed there a learned potential proposed more. The lowest form at the site was taken, which needn't be the lowest in the cell. Where hops were searched, it then settled, step by step, into any lower minimum that it reaches with its electrons kept, either over less than 0.2 eV or, if that minimum is no hop away, by a way no higher than its lowest hop. Values are for the settled form unless they say otherwise. Only forms with the H on metal were searched, and a hydroxyl beside trapped electrons may lie lower, as one did by 1.1 eV in r²SCAN in a cell of amorphous SnO₂. Further electrons count as the defect's if a metal within 4.2 Å of the H has a good share of them, so their trap may be a new bond beside it. Some starts at −1 moved metals, an O or the H by 1 to 3 Å to make room for one, and how fast such a form arises is unknown. The learned potential followed up only the first round of those starts, and only where that gave a new or lower form. A hop moves an O or H by over 1.5 Å to another site, or changes what an H is bonded to. It keeps any trapped electrons at every minimum and saddle on its way, and in r²SCAN has a barrier back of at least 0.15 eV. Its barrier is r²SCAN's highest saddle over the start, with no zero-point energy or correction for images. Where it has several, those within 0.1 eV of that one were tested too, and some lower ones, as where its prefactor is large. Its rate adds the waiting time over any of them that lengthens the wait by a quarter or more in some method. An untested one may still be the slowest. A rate is along that one way, and counts no time in any minimum but the start. A hop's end may fall further. A single hop may be undone, so these aren't the activation energies of diffusion. Climbing-image nudged elastic bands (NEBs) ran towards the likeliest neighbouring minima. A saddle was sought at each hump, and any that converged was relaxed down both sides, until saddles, or NEBs with no hump, joined the two ends, or a few rounds had run. The lowest hops found are given, with each sort of end in turn. Rates are from harmonic transition-state theory with quantum modes and no thermal expansion, times Skodje and Truhlar's tunnelling factor for a parabolic barrier. A prefactor is one saddle's rate divided by exp(−barrier/kT), so it includes the zero-point energy, which the barrier leaves out. Every method's rate has r²SCAN's prefactor, in which any other mode within 15 cm⁻¹ of zero counts as 15. The modes are the whole cell's, at the lower cutoff. Structures and charges are r²SCAN's. A metal counts as bonded to O and to H within 2.65 and 2.45 Å for In. A bond to O is broken or made if it passes that by 0.15 Å on both sides. Coordinates are in Å from the O, the vacant site, the H or the middle of two H.", "film's_making": "The film is modelled by 6 cubic and periodic cells of 150 atoms, with no surface and no hydrogen of their own. They're fully oxidised (In at +3), so no cation dopes them, and they have no carriers. A learned potential cooled each from a melt, at 30 K/ps from 1,900 to 700 K, at no pressure. 6 more of this film's cells were dropped for beginning to crystallise. r²SCAN relaxed the cells to zero pressure, though a cube keeps a shear stress, mostly of 1 to 2 GPa, and aged them: it put a vacancy (neutral, and +2) or a proton at each O, or a hydride beside each metal atom, relaxed, undid that and relaxed again, and kept forms that were over 0.04 eV lower with no O–O or metal–metal bond. A wider search can still find lower ones. A sputtered or ALD film isn't made so, and its structure may differ.", "known_errors": "A random sample of defects was repeated, across some tens of amorphous oxides of In or Sn with various other cations. At the same structures, 55 r²SCAN barriers differed in VASP by 0.04 eV (root mean square; 5% of their mean). Against the RPA at the same structures, 227 barriers differed by 14% of their mean in r²SCAN, 8% in HSE06, 7% in DD-PBE0 and 18% in HISS (root mean squares). On average r²SCAN's were 7% lower, and HISS's 7% higher. The following tests are of the same methods in amorphous In–Ga–Zn oxides, and not in this film. At 34 sites r²SCAN's search was repeated with twice the effort and another seed. Of their 50 lowest barriers, 37 stayed within 0.05 eV. The rest moved by a median of 24%, and three several-fold, mostly as the defect began in another form. At the full cutoff and with opposite finite differences, 12 hops' r²SCAN prefactors moved by 0.08 of a decade (root mean square; 20%), but the harmonic approximation itself wasn't tested. Converged again in cells eight times as large, in r²SCAN at the lower cutoff, 61 barriers moved by 0.10 eV (root mean square; 12% of their mean), and most where the defect rearranges the film widely. Nine more had saddles whose filled level lay over r²SCAN's conduction edge or within 0.3 eV of it, and at least four of those ionised. Even with their electrons kept at the defect, the nine fell by 25% on average (17% in HSE06 at those structures), and two by over 75%.", "lab_check": "Nothing that this method gives for defects in this film has been checked against measurements. Against six measured amorphous oxides with Sn or Mg, HSE06's gaps were on average 31% too narrow, and HISS's and DD-PBE0's 12 and 15% off (root mean squares). What follows is of the same method in oxides of In, Ga and Zn alone. We found no measured barrier or rate that is known to be this defect's, so these values are unchecked. Models of films' anneals and transistors' drift that were built on like calculations have missed their tests against measurements.", "cell": {"atoms": "In60 O90", "side_Å": 12.55, "film's_density_g/cm³": 7.01}, "site": "cell 6, site 60 (In4), an O that was chosen at random, apart from its cell's others", "charges": [{"charge": "+1", "start": {"vacant_O_site_in_the_perfect_film": {"its_metals_(and_how_many_O_each_has)": "In at 2.10 Å (5 O), In at 2.23 Å (6 O), In at 2.26 Å (5 O), In at 2.29 Å (6 O)", "Bader_charge_e": -1.28, "electron's_potential_energy_over_the_mean_at_O_eV": -0.13}, "hydrogen_is": "H on metal", "hydrogen": [{"nearest_O_Å": 2.685, "its_metals": "In at 1.86 Å (4 O), In at 2.35 Å (6 O)", "Bader_charge_e": -0.47}]}, "search": "72 relaxations at neighbouring places, 25 NEBs and 30 saddles", "ionising": "It can give electrons to the conduction band, as it becomes a hydroxyl. In r²SCAN the lowest such way found has its top 0.40 eV over the start. That is only an upper bound, and has no rate, since the band lies well over its true edge at this k-point.", "hops": [{"hop": "from H on metal to a hydroxyl", "saddles_on_the_way": 2, "H_moves_Å": [2.62], "film's_change": {"furthest_move": "O by 1.79 Å", "move_over_0.5_Å": "3 O and 1 In", "bonds_broken": "4 In–O", "bonds_made": "5 In–O"}, "saddle": {"its_unstable_mode_moves_most": "H", "hydrogen": [{"nearest_O_Å": 1.574, "its_metals": "In at 1.88 Å (4 O)", "Bader_charge_e": -0.07}], "atoms_within_3.5_Å_of_the_moving_H_xyz": "H 0.00 0.00 0.00; O 0.50 -1.14 0.96; In 0.51 1.18 -1.37; O -2.05 -1.25 -0.28; In -2.24 1.01 -0.44; O 2.46 0.22 -0.83; In -1.46 -1.36 1.81; O -2.02 0.82 1.71; In 2.08 -2.10 -0.06; O 1.02 -2.35 -1.81; In -1.08 -2.32 -1.87; O 1.35 2.86 -0.42; In -0.27 1.88 2.66; O 1.90 1.27 2.44; O -1.36 2.06 -2.28; In 1.57 -0.89 2.86; O -0.32 -0.30 3.40; In 2.92 1.72 0.58", "imaginary_wavenumber_cm⁻¹": 1024}, "end": {"hydrogen_is": "a hydroxyl", "hydrogen": [{"nearest_O_Å": 0.973, "next_O_Å": 2.48, "between_those_O_Å": 2.98, "nearest_O's_metals": "In at 2.17 Å (6 O), In at 2.24 Å (6 O), In at 2.26 Å (6 O)", "Bader_charge_e": 0.53}], "trapped_electrons": {"of_the_highest_filled_level": "In with 3 O has 22% (and gains 0.80 e), In with 5 O has 9% (and gains 0.23 e)", "closest_of_those_metals": "In–In at 2.77 Å, against 3.34 in the perfect film"}}, "end_over_the_start_eV": {"r²SCAN": -1.04, "HSE06": -1.07, "DD-PBE0": -1.07, "HISS": -0.88, "HSE06, relaxed": -1.08}, "barrier_eV": {"r²SCAN": 0.4, "HSE06": 0.57, "DD-PBE0": 0.55, "HISS": 0.91, "HSE06, relaxed": 0.59}, "barrier's_range_across_methods": {"eV": 0.51, "percent_of_their_mean": 85}, "zero-point_change_eV": -0.1, "rates": {"100 °C": {"prefactor_THz": 580.0, "log10_of_the_rate_per_second": {"r²SCAN": 9.4, "HSE06": 7.1, "DD-PBE0": 7.3, "HISS": 2.5, "HSE06, relaxed": 6.8}, "range_in_decades": 6.9, "H's_rate_over_D's": 2.2}, "250 °C": {"prefactor_THz": 260.0, "log10_of_the_rate_per_second": {"r²SCAN": 10.6, "HSE06": 9.0, "DD-PBE0": 9.1, "HISS": 5.7, "HSE06, relaxed": 8.7}, "range_in_decades": 4.9, "H's_rate_over_D's": 1.7}, "400 °C": {"prefactor_THz": 190.0, "log10_of_the_rate_per_second": {"r²SCAN": 11.3, "HSE06": 10.0, "DD-PBE0": 10.2, "HISS": 7.5, "HSE06, relaxed": 9.9}, "range_in_decades": 3.8, "H's_rate_over_D's": 1.6}}}, {"hop": "H moves among the metals", "saddles_on_the_way": 1, "H_moves_Å": [3.54], "film's_change": {"furthest_move": "O by 0.92 Å", "move_over_0.5_Å": "1 O", "bonds_broken": "1 In–O"}, "saddle": {"its_unstable_mode_moves_most": "H", "hydrogen": [{"nearest_O_Å": 2.485, "its_metals": "In at 1.82 Å (4 O)", "Bader_charge_e": -0.38}], "atoms_within_3.5_Å_of_the_moving_H_xyz": "H 0.00 0.00 0.00; In 0.08 -1.26 1.31; O 1.29 0.34 2.10; O -1.93 0.61 -1.49; In 2.35 1.04 0.11; O -0.83 -2.58 -0.21; O 0.40 -0.76 -2.65; In -2.28 -1.31 -0.92; O 1.93 -2.38 1.37; O 3.05 -0.67 -1.37; In -1.53 2.63 -1.61; O 0.31 3.34 -0.97", "imaginary_wavenumber_cm⁻¹": 327}, "end": {"hydrogen_is": "H on metal", "hydrogen": [{"nearest_O_Å": 2.611, "its_metals": "In at 1.84 Å (4 O), In at 2.05 Å (4 O)", "Bader_charge_e": -0.42}]}, "end_over_the_start_eV": {"r²SCAN": 0.86, "HSE06": 0.82, "DD-PBE0": 0.82, "HISS": 0.77}, "barrier_eV": {"r²SCAN": 1.18, "HSE06": 1.2, "DD-PBE0": 1.2, "HISS": 1.28, "HSE06, relaxed": 1.18}, "barrier's_range_across_methods": {"eV": 0.1, "percent_of_their_mean": 8}, "zero-point_change_eV": -0.02, "rates": {"100 °C": {"prefactor_THz": 10.0, "log10_of_the_rate_per_second": {"r²SCAN": -2.9, "HSE06": -3.2, "DD-PBE0": -3.2, "HISS": -4.3, "HSE06, relaxed": -2.9}, "range_in_decades": 1.4, "H's_rate_over_D's": 1.3}, "250 °C": {"prefactor_THz": 10.0, "log10_of_the_rate_per_second": {"r²SCAN": 1.6, "HSE06": 1.4, "DD-PBE0": 1.4, "HISS": 0.7, "HSE06, relaxed": 1.6}, "range_in_decades": 1.0, "H's_rate_over_D's": 1.3}, "400 °C": {"prefactor_THz": 10.0, "log10_of_the_rate_per_second": {"r²SCAN": 4.2, "HSE06": 4.0, "DD-PBE0": 4.0, "HISS": 3.4, "HSE06, relaxed": 4.2}, "range_in_decades": 0.8, "H's_rate_over_D's": 1.3}}, "notes": ["At the end, relaxing in HSE06 led to another structure, with a move of 2.9 Å, so that has no value."]}, {"hop": "from H on metal to a hydroxyl", "saddles_on_the_way": 1, "H_moves_Å": [2.53], "film's_change": {"furthest_move": "In by 0.55 Å", "move_over_0.5_Å": "1 In", "bonds_broken": "1 In–O", "bonds_made": "2 In–O"}, "saddle": {"its_unstable_mode_moves_most": "H", "hydrogen": [{"nearest_O_Å": 1.373, "next_O_Å": 2.5, "between_those_O_Å": 2.61, "nearest_O's_metals": "In at 2.11 Å (5 O), In at 2.13 Å (5 O), In at 2.25 Å (5 O)", "its_metals": "In at 2.05 Å (4 O), In at 2.25 Å (5 O), In at 2.25 Å (5 O)", "Bader_charge_e": -0.04}], "atoms_within_3.5_Å_of_the_moving_H_xyz": "H 0.00 0.00 0.00; O -1.18 0.70 0.09; In 1.25 -0.63 -1.49; In 0.26 2.24 -0.02; In -1.66 -1.39 -0.62; O -1.34 -1.49 1.50; O -0.78 -0.39 -2.35; In 0.45 -0.45 2.49; O 0.64 1.66 2.01; O 2.07 1.14 -2.17; In -3.07 1.67 0.22", "imaginary_wavenumber_cm⁻¹": 1395}, "end": {"hydrogen_is": "a hydroxyl", "hydrogen": [{"nearest_O_Å": 1.004, "next_O_Å": 1.55, "between_those_O_Å": 2.46, "nearest_O's_metals": "In at 2.06 Å (5 O), In at 2.18 Å (5 O), In at 2.49 Å (6 O)", "Bader_charge_e": 0.61}], "trapped_electrons": {"of_the_highest_filled_level": "In with 4 O has 18% (and gains 0.60 e)"}}, "end_over_the_start_eV": {"r²SCAN": -0.49, "HSE06": -0.49, "DD-PBE0": -0.45, "HISS": -0.16, "HSE06, relaxed": -0.49}, "barrier_eV": {"r²SCAN": 1.18, "HSE06": 1.3, "DD-PBE0": 1.3, "HISS": 1.62, "HSE06, relaxed": 1.32}, "barrier's_range_across_methods": {"eV": 0.44, "percent_of_their_mean": 33}, "zero-point_change_eV": -0.09, "rates": {"100 °C": {"prefactor_THz": 1800.0, "log10_of_the_rate_per_second": {"r²SCAN": -0.7, "HSE06": -2.4, "DD-PBE0": -2.4, "HISS": -6.7, "HSE06, relaxed": -2.5}, "range_in_decades": 5.9, "H's_rate_over_D's": 4.6}, "250 °C": {"prefactor_THz": 420.0, "log10_of_the_rate_per_second": {"r²SCAN": 3.2, "HSE06": 2.1, "DD-PBE0": 2.1, "HISS": -1.0, "HSE06, relaxed": 1.9}, "range_in_decades": 4.2, "H's_rate_over_D's": 2.2}, "400 °C": {"prefactor_THz": 270.0, "log10_of_the_rate_per_second": {"r²SCAN": 5.6, "HSE06": 4.7, "DD-PBE0": 4.7, "HISS": 2.3, "HSE06, relaxed": 4.6}, "range_in_decades": 3.3, "H's_rate_over_D's": 1.8}}, "notes": ["At the end, in r²SCAN and HSE06, the highest filled level lies over the conduction edge or within 0.3 eV of it, so in a larger cell the band may take its electrons."]}], "notes": ["It also shifts to and from a neighbouring place, over less than 0.2 eV and with too low a barrier back to count as a hop."]}], "note_on_the_runs": "A run of rough relaxations has up to four, with the time of all and the steps of the longest.", "run_times": ["rough r²SCAN relaxations of a search, in our DFT code, 18 runs (150 atoms): 336 to 1,911 s each on 4 vCPUs (AMD EPYC, Intel Xeon).", "rough r²SCAN bands, with their saddles and descents, in our DFT code, 25 runs (150 atoms): 88 to 7,943 s each on 4 vCPUs (AMD EPYC, Intel Xeon).", "r²SCAN saddle search and single point, in our DFT code, 4 runs (150 atoms): 454 to 666 s each on 8 vCPUs (Intel Xeon).", "single points in HSE06, DD-PBE0, HISS, with the search for lower states, in our DFT code (150 atoms): 2,083 s on 32 vCPUs (Intel Xeon).", "HSE06 saddle search and single point, in our DFT code, 3 runs (150 atoms): 691 to 1,766 s each on 16 vCPUs (AMD EPYC).", "r²SCAN relaxation and single point, in our DFT code, 3 runs (150 atoms): 392 to 672 s each on 8 vCPUs (Intel Xeon).", "single points in HSE06, DD-PBE0, HISS, with the search for lower states, in our DFT code, 5 runs (150 atoms): 525 to 805 s each on 16 vCPUs (AMD EPYC, Intel Xeon).", "HSE06 relaxation and single point, in our DFT code, 3 runs (150 atoms): 388 to 1,120 s each on 16 vCPUs (AMD EPYC, Intel Xeon).", "the whole cell's rough r²SCAN force constants, by finite differences, in our DFT code, 5 runs (150 atoms): 154 to 167 s each on one H100.", "single points in r²SCAN, HSE06, DD-PBE0, HISS, with the search for lower states, in our DFT code, 3 runs (150 atoms): 42 to 90 s each on one H100."]}